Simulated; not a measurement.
{"series": "Wet etching by HF₂⁻ with NH₄⁺, with 3 further water molecules: Si–H, with H or GeH₃ on the centre", "what_changes": "the number of GeH₃ groups on the centre", "about": "These values are gathered from the members' own records, and the series may have further members that aren't given here. A pair of members is compared in the methods that have both. The methods disagree on it if two put it in opposite orders, each by more than any stated margin, and it's otherwise too close to tell if one is within that margin. Signs are counted likewise. A percentage is null where the mean size is within the margin. Agreement between methods doesn't show that they're right.", "quantities": [{"quantity": "the free-energy barrier at 25 °C, in kJ/mol, as the largest rise from the separate reactants, their complex or an intermediate", "methods_and_checks": ["Each cluster is a free molecule, whose name gives the bond that breaks after a dash, or as atoms 1 and 2 of its SMILES, and one step's rate isn't a film's etch rate. The functionals' values are def2-TZVPD single points by PySCF 2.15.1, in SMD water unless another continuum is named, on B3LYP-D4's structures, which a learned potential proposed, and with B3LYP-D4's vibrations. Any CCSD(T) is Psi4 1.11's DLPNO, with MP2's correction to the basis limit and ωB97M-V's solvation. The separate reactants are the cluster alone, and the etchant with its waters, each at 1 mol/L but for water, which is pure. Every method's barrier is along the path whose top is the lowest found by ωB97M-V, though it may start from a minimum beside that path, and every method's highest free energy is on that same path, which needn't be the lowest by the other methods. These calculations missed their check against measurements. ωB97M-V's barriers are 13 kJ/mol (17%) off on average for molecules in water, and order 49 of 53 clearly different pairs rightly, but its differences are about as far off as the measured ones are large. Against films' etch rates it's 27 kJ/mol (30%) off for Si, Ge and their compounds, and 44 (54%) too low for metals' oxides. It orders only 24 of 35 clear pairs of films rightly, and wrongly makes nitride faster than silica in dilute HF, and Ge slower than Si in H₂O₂.", "The etchant's parts start together, and the cost of bringing them together from a dilute bath is left out."], "members": [{"member": "SiH₃–H", "note": "Associative. Its zero leaves out the coming together of HF₂⁻ and NH₄⁺ from a dilute bath, whose free energy is +11 kJ/mol by ωB97M-V at 1 mol/L, from three waters round each.", "ωB97M-V": 71.8, "PBE0-D3(BJ)": 68.0, "r²SCAN-D4": 67.1, "LC-ωPBE-D3(BJ)": 73.8, "CCSD(T)": 80.4, "ωB97M-V in C-PCM": 76.2}, {"member": "SiH₂(GeH₃)–H", "note": "Associative. Its zero leaves out the coming together of HF₂⁻ and NH₄⁺ from a dilute bath, whose free energy is +11 kJ/mol by ωB97M-V at 1 mol/L, from three waters round each.", "ωB97M-V": 76.9, "PBE0-D3(BJ)": 74.4, "r²SCAN-D4": 70.0, "LC-ωPBE-D3(BJ)": 79.6, "ωB97M-V in C-PCM": 79.9}, {"member": "SiH(GeH₃)₂–H", "note": "Associative. Its zero leaves out the coming together of HF₂⁻ and NH₄⁺ from a dilute bath, whose free energy is +11 kJ/mol by ωB97M-V at 1 mol/L, from three waters round each.", "ωB97M-V": 83.4, "PBE0-D3(BJ)": 81.0, "r²SCAN-D4": 73.2, "LC-ωPBE-D3(BJ)": 85.5, "ωB97M-V in C-PCM": 90.6}, {"member": "Si(GeH₃)₃–H", "note": "Associative. Its zero leaves out the coming together of HF₂⁻ and NH₄⁺ from a dilute bath, whose free energy is +11 kJ/mol by ωB97M-V at 1 mol/L, from three waters round each.", "ωB97M-V": 88.7, "PBE0-D3(BJ)": 87.1, "r²SCAN-D4": 79.3, "LC-ωPBE-D3(BJ)": 91.7, "ωB97M-V in C-PCM": 95.0}], "agreement": {"margin": 4.0, "all methods": {"on_each_member's_sign": {"agree": 4, "disagree": 0}, "on_each_pair's_order": {"agree": 4, "disagree": 0, "too_close_to_tell": 2}}, "PBE0-D3(BJ) against ωB97M-V": {"on_each_member's_sign": {"agree": 4, "disagree": 0}, "on_each_pair's_order": {"agree": 6, "disagree": 0}, "mean_difference": -2.58, "mean_absolute_difference_as_percent_of_the_mean_size": 3.2, "mean_absolute_difference_in_changes_between_members_as_percent_of_their_mean_size": 11.7}, "r²SCAN-D4 against ωB97M-V": {"on_each_member's_sign": {"agree": 4, "disagree": 0}, "on_each_pair's_order": {"agree": 4, "disagree": 0, "too_close_to_tell": 2}, "mean_difference": -7.8, "mean_absolute_difference_as_percent_of_the_mean_size": 9.7, "mean_absolute_difference_in_changes_between_members_as_percent_of_their_mean_size": 33.2}, "LC-ωPBE-D3(BJ) against ωB97M-V": {"on_each_member's_sign": {"agree": 4, "disagree": 0}, "on_each_pair's_order": {"agree": 6, "disagree": 0}, "mean_difference": 2.45, "mean_absolute_difference_as_percent_of_the_mean_size": 3.1, "mean_absolute_difference_in_changes_between_members_as_percent_of_their_mean_size": 6.3}, "ωB97M-V in C-PCM against ωB97M-V": {"on_each_member's_sign": {"agree": 4, "disagree": 0}, "on_each_pair's_order": {"agree": 5, "disagree": 0, "too_close_to_tell": 1}, "mean_difference": 5.22, "mean_absolute_difference_as_percent_of_the_mean_size": 6.5, "mean_absolute_difference_in_changes_between_members_as_percent_of_their_mean_size": 25.3}}}, {"quantity": "the path's highest free energy above the separate reactants at 25 °C, in kJ/mol", "methods_and_checks": ["Each cluster is a free molecule, whose name gives the bond that breaks after a dash, or as atoms 1 and 2 of its SMILES, and one step's rate isn't a film's etch rate. The functionals' values are def2-TZVPD single points by PySCF 2.15.1, in SMD water unless another continuum is named, on B3LYP-D4's structures, which a learned potential proposed, and with B3LYP-D4's vibrations. Any CCSD(T) is Psi4 1.11's DLPNO, with MP2's correction to the basis limit and ωB97M-V's solvation. The separate reactants are the cluster alone, and the etchant with its waters, each at 1 mol/L but for water, which is pure. Every method's barrier is along the path whose top is the lowest found by ωB97M-V, though it may start from a minimum beside that path, and every method's highest free energy is on that same path, which needn't be the lowest by the other methods. These calculations missed their check against measurements. ωB97M-V's barriers are 13 kJ/mol (17%) off on average for molecules in water, and order 49 of 53 clearly different pairs rightly, but its differences are about as far off as the measured ones are large. Against films' etch rates it's 27 kJ/mol (30%) off for Si, Ge and their compounds, and 44 (54%) too low for metals' oxides. It orders only 24 of 35 clear pairs of films rightly, and wrongly makes nitride faster than silica in dilute HF, and Ge slower than Si in H₂O₂.", "The etchant's parts start together, and the cost of bringing them together from a dilute bath is left out."], "members": [{"member": "SiH₃–H", "ωB97M-V": 71.8, "PBE0-D3(BJ)": 68.0, "r²SCAN-D4": 67.1, "LC-ωPBE-D3(BJ)": 73.8, "CCSD(T)": 80.4, "ωB97M-V in C-PCM": 76.2}, {"member": "SiH₂(GeH₃)–H", "ωB97M-V": 76.9, "PBE0-D3(BJ)": 74.4, "r²SCAN-D4": 70.0, "LC-ωPBE-D3(BJ)": 79.6, "ωB97M-V in C-PCM": 79.9}, {"member": "SiH(GeH₃)₂–H", "ωB97M-V": 83.4, "PBE0-D3(BJ)": 81.0, "r²SCAN-D4": 73.2, "LC-ωPBE-D3(BJ)": 85.5, "ωB97M-V in C-PCM": 90.6}, {"member": "Si(GeH₃)₃–H", "ωB97M-V": 88.7, "PBE0-D3(BJ)": 87.1, "r²SCAN-D4": 79.3, "LC-ωPBE-D3(BJ)": 91.7, "ωB97M-V in C-PCM": 95.0}], "agreement": {"margin": 4.0, "all methods": {"on_each_member's_sign": {"agree": 4, "disagree": 0}, "on_each_pair's_order": {"agree": 4, "disagree": 0, "too_close_to_tell": 2}}, "PBE0-D3(BJ) against ωB97M-V": {"on_each_member's_sign": {"agree": 4, "disagree": 0}, "on_each_pair's_order": {"agree": 6, "disagree": 0}, "mean_difference": -2.58, "mean_absolute_difference_as_percent_of_the_mean_size": 3.2, "mean_absolute_difference_in_changes_between_members_as_percent_of_their_mean_size": 11.7}, "r²SCAN-D4 against ωB97M-V": {"on_each_member's_sign": {"agree": 4, "disagree": 0}, "on_each_pair's_order": {"agree": 4, "disagree": 0, "too_close_to_tell": 2}, "mean_difference": -7.8, "mean_absolute_difference_as_percent_of_the_mean_size": 9.7, "mean_absolute_difference_in_changes_between_members_as_percent_of_their_mean_size": 33.2}, "LC-ωPBE-D3(BJ) against ωB97M-V": {"on_each_member's_sign": {"agree": 4, "disagree": 0}, "on_each_pair's_order": {"agree": 6, "disagree": 0}, "mean_difference": 2.45, "mean_absolute_difference_as_percent_of_the_mean_size": 3.1, "mean_absolute_difference_in_changes_between_members_as_percent_of_their_mean_size": 6.3}, "ωB97M-V in C-PCM against ωB97M-V": {"on_each_member's_sign": {"agree": 4, "disagree": 0}, "on_each_pair's_order": {"agree": 5, "disagree": 0, "too_close_to_tell": 1}, "mean_difference": 5.22, "mean_absolute_difference_as_percent_of_the_mean_size": 6.5, "mean_absolute_difference_in_changes_between_members_as_percent_of_their_mean_size": 25.3}}}]}